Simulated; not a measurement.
{"formula": "MgGa4O7", "space_group": "C2/c", "property": "lattice thermal conductivity", "of": {"temperature_K": 600}, "method": {"name": "the phonons' Boltzmann equation with three-phonon, four-phonon and isotope scattering, and wave-like tunnelling between branches, on forces from r²SCAN", "program": "The DFT code, phono3py 4.13 and FourPhonon 1.3, with our own scripts for the force constants", "known_error": "In our test of r²SCAN near 300 K on 44 crystals that are bonded in three dimensions, it lay typically 13% above single crystals' measured values and 50% above polycrystals', and one in ten was off by a factor of 2."}, "notes": ["The crystal is taken as perfectly ordered, and any mixing of its elements on one kind of site, as in a solid solution, would usually lower the conductivity, and greatly if their masses differ widely.", "The conductivity is a mean over directions, for the perfect lattice as it is at 0 K, whether or not that survives to this temperature.", "The force constants were fitted to the forces in 70 randomly displaced supercells, with Born charges found by perturbation theory with r²SCAN.", "The strongest bonds set the cubic forces' share, which says little of a loosely held atom.", "The carriers' medians are weighted by the heat that each mode carries, and that of the free path needn't be the product of the other two. These medians follow whichever modes still carry the heat, so more scattering can raise them.", "The carriers' speed along a direction is only its part that way, and the figures that name no direction are of the mean.", "Branches are counted from the lowest at each wavevector.", "The phonons' mesh has 270 wavevectors, and a listed mode's share of the heat is that of all its equivalent wavevectors together. The modes nearest Γ also stand for the longer waves that the mesh misses, so their shares, and those of the lowest frequencies, depend on the mesh. The four-phonon rates are sampled at random, so the lifetime and share of a mode that is scattered mostly that way can be far off.", "Tunnelling between branches is in the conductivity, and is left out of the shares of the heat and of the medians.", "The grains' walls are taken to scatter every phonon. The values by axis within one grain have the bulk crystal's tunnelling.", "An element's sites are numbered in the order in which the structure lists them.", "Wavevectors q are in the reciprocal axes of the conventional cell.", "The remaining notes are on the crystal's structure and ground state.", "The gap in r²SCAN is typically 20 to 30% too narrow, by our tests."], "values": {"conductivity_W_per_m_K": 3.4, "conductivity_by_axis_W_per_m_K": {"a": 3.0, "b": 2.4, "c": 4.4}, "principal_conductivities_W_per_m_K": [2.4, 2.9, 4.9], "isotopically_pure_conductivity_W_per_m_K": 3.4, "conductivity_in_100_nm_grains_W_per_m_K": 2.8, "conductivity_by_axis_within_one_100_nm_grain_W_per_m_K": {"a": 2.4, "b": 2.0, "c": 3.6}, "frequency_below_which_heat_is_carried_in_100_nm_grains_cm-1": {"50%": 88, "90%": 262}, "percent_of_heat_by_the_lowest_three_branches_in_100_nm_grains": 50, "lattice_thermal_diffusivity_mm2_per_s": 1.1, "isochoric_heat_capacity_MJ_per_m3_K": 3.08, "heat_carriers": {"median_free_path_nm": 12, "median_speed_km_per_s": 2.7, "median_lifetime_ps": 3.8, "percent_of_heat_capacity_that_carries_half_the_heat": 0.75}, "heat_carriers_along_the_best_direction": {"median_speed_km_per_s": 2.5, "median_lifetime_ps": 4.1, "percent_of_heat_capacity_that_carries_half_the_heat": 0.48}, "heat_carriers_along_the_worst_direction": {"median_speed_km_per_s": 1.9, "median_lifetime_ps": 4.3, "percent_of_heat_capacity_that_carries_half_the_heat": 0.28}, "frequency_below_which_heat_is_carried_cm-1": {"50%": 68, "90%": 234}, "percent_of_heat_by_frequency_cm-1": {"0 to 50": 36, "50 to 100": 30, "100 to 150": 13, "150 to 200": 7, "200 to 250": 5, "250 to 300": 3, "300 to 350": 2, "over 350": 3}, "percent_of_heat_by_branch": {"1": 21, "2": 26, "3": 14, "4": 4, "5": 3, "6": 2, "7 to 72": 30}, "modes_that_carry_the_most_heat": [{"branch": 2, "at": "q = (0, 0, 1/9)", "equivalent_wavevectors": 2, "frequency_cm-1": 26, "speed_km_per_s": 3.7, "lifetime_ps": 61, "percent_of_heat": 5.2}, {"branch": 1, "at": "q = (1/3, 0, 0)", "equivalent_wavevectors": 2, "frequency_cm-1": 25, "speed_km_per_s": 3.3, "lifetime_ps": 52, "percent_of_heat": 4.6}, {"branch": 3, "at": "q = (0, 1/5, 0)", "equivalent_wavevectors": 2, "frequency_cm-1": 50, "speed_km_per_s": 6.4, "lifetime_ps": 12, "percent_of_heat": 3.4}, {"branch": 2, "at": "q = (0, 1/5, 1/9)", "equivalent_wavevectors": 4, "frequency_cm-1": 35, "speed_km_per_s": 3.6, "lifetime_ps": 18, "percent_of_heat": 2.8}, {"branch": 3, "at": "q = (1/3, 0, 0)", "equivalent_wavevectors": 2, "frequency_cm-1": 56, "speed_km_per_s": 5.8, "lifetime_ps": 9.9, "percent_of_heat": 2.8}, {"branch": 2, "at": "q = (1/3, 1/5, 0)", "equivalent_wavevectors": 4, "frequency_cm-1": 41, "speed_km_per_s": 3.4, "lifetime_ps": 19, "percent_of_heat": 2.7}, {"branch": 1, "at": "q = (1/3, 0, −1/9)", "equivalent_wavevectors": 2, "frequency_cm-1": 22, "speed_km_per_s": 2.5, "lifetime_ps": 42, "percent_of_heat": 1.9}, {"branch": 2, "at": "q = (1/3, 1/5, 1/9)", "equivalent_wavevectors": 4, "frequency_cm-1": 53, "speed_km_per_s": 3.5, "lifetime_ps": 14, "percent_of_heat": 1.9}], "heat_capacity_weighted_anharmonic_linewidth_percent_of_frequency": 3.2, "cubic_forces_at_classical_thermal_displacements_percent_of_harmonic": 22, "four_phonon_percent_of_heat_carrying_phonons_scattering": 24, "tunnelling_percent_of_conductivity": 22}, "structure": {"cell": {"a": 12.581, "b": 8.856, "c": 5.471, "beta": 104.97}, "sites": [["Mg", "4e", 0, 0.2194, 0.25], ["Ga", "8f", 0.1212, 0.4359, 0.7133], ["Ga", "8f", 0.1465, 0.0836, 0.8319], ["O", "4e", 0, 0.4541, 0.25], ["O", "8f", 0.1014, 0.2414, 0.6141], ["O", "8f", 0.1053, 0.0849, 0.1302], ["O", "8f", 0.1994, 0.4364, 0.0553]], "relaxed_in": "r²SCAN", "starting_structure": "a guess, made by putting other elements into another crystal's structure, and relaxing or resizing it with learned potentials"}, "ground_state": {"method": "r²SCAN", "program": "dft", "energy_above_hull_meV_per_atom": 41, "magnetic_order": "none"}, "notes_on_the_results": {"notes": ["The direction of the lowest principal value lies along b.", "The conductivity would be 35% higher without four-phonon scattering, and 1% lower in the relaxation-time approximation.", "Our own correction for the longest sound waves, which phono3py's mesh samples poorly, gives 12% of the conductivity.", "Tunnelling isn't calculated again for the mean values without four-phonon scattering, with one isotope of each element and in grains, but is held at 0.73 W/(m K).", "By the fitted force constants, the lowest optical mode at Γ is 80 cm⁻¹, moving the atoms mostly along c, with 53% of its kinetic energy on O (41% on O1) and 46% on Ga (38% on Ga1); and the lowest mode of the waves that double the cell, at the zone-boundary point q = (1, 0, 0), is 43 cm⁻¹, with 64% of its kinetic energy on Ga (36% on Ga2 and 29% on Ga1) and 30% on O (11% on O4).", "A separate calculation of its harmonic spectrum, by frozen waves, found no imaginary mode at its own wavevectors."]}, "run_times": {"this_property": ["Drawing of randomly displaced supercells: 2 s on 4 vCPUs (AMD EPYC).", "r²SCAN single point, 66 runs: from 11 s (72 atoms, 6 k-points) to 39 s (120 atoms, 2×2×2 k-mesh) on 16 vCPUs (AMD EPYC), summing to 19 min.", "r²SCAN single point, 8 runs: from 20 s (96 atoms, 2 k-points) to 30 s (72 atoms, 4 k-points) on 4 vCPUs (AMD EPYC), summing to 3.6 min.", "r²SCAN DFPT permittivity and Born charges with their ground state (24 atoms, 36 k-points, further k-points of its own for the field's response): 33 s on 16 vCPUs (AMD EPYC).", "phono3py and FourPhonon, phonon Boltzmann transport with three-phonon scattering and randomly sampled four-phonon processes, after a fit of force constants to given forces (24 atoms, 270 three-phonon q-points): 8.7 min on 16 vCPUs (Intel Xeon).", "Together these used 7.9 vCPU-hours."]}}